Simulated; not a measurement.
{"series": "Thermal ALD on Al₃Ti(110) with Al(N(CH3)2)3 and then H2", "what_changes": "the metal's precursor", "about": "These values are gathered from the members' own records, and the series may have further members that aren't given here. A pair of members is compared in the methods that have both. The methods disagree on it if two put it in opposite orders, each by more than any stated margin, and it's otherwise too close to tell if one is within that margin. Signs are counted likewise. A percentage is null where the mean size is within the margin. Agreement between methods doesn't show that they're right.", "quantities": [{"quantity": "the lowest temperature at which the precursor by itself goes on depositing its metal, or a carbide, nitride, oxide or phosphide of it, in K", "methods_and_checks": ["Our own mean-field simulations of thermal ALD on one face of the film, every 25 °C from 50 to 650 °C, with rate constants from plane-wave DFT: rev-vdW-DF2's structures and vibrations, and each functional's single points. Doses are 10 Pa of the precursor for 2 s and 100 Pa of each co-reactant for 10 s. optB88-vdW is close kin to rev-vdW-DF2, and RPBE has no dispersion, which can give a molecule a false barrier to landing. The model has only the film's own surface and buries free carbon only where a quantity says so, so it can miss the decomposition that ends a real window. It assumes that by-products never return, so that an uphill cycle can run, that a dose of Si or B limits itself, and that just one layer of a compound film can react in a cycle, and mixes freely. It also assumes that H and a co-reactant's own species don't crowd the precursor's, though in DFT's layers they do. Many windows rest on that, so a note gives rev-vdW-DF2's value with shared crowding where it differs. Each cycle has its own list of steps, whose choice can change a carbon-bearing precursor's growth hundreds of times, and decide whether there is any. A full layer can jam, since a step's products need their whole size in it, which can give a false lack of growth. Growth can be very sensitive to those sizes: making one residue 7% smaller cut one cycle's a hundredfold, and giving fragments that differ only in H their own sizes, in place of one, moved some onsets by over 200 K, in several functionals alike. Growth counts as the film's where it's near its composition, the precursor doesn't go on depositing with its residues, and no one foreign solid stays favoured, with over one atom a nm² of its foreign elements on the face, through all the doses (in unlimited growth, the precursor's) of the last cycle, or of most of the last ones where they swing. One usually is after some dose, so a real film may be impure. Growth doesn't count as self-limited where a longer dose of the precursor, or of a co-reactant with Al or Zn, was found to raise the deposit steeply, to several layers. All four functionals put every checked deposition from a halide, a carbonyl or RuO4 too far uphill, by about half of its enthalpy's mean size, so a lack of growth, or etching, may be false even where they agree. This model missed our pass mark against published processes (70% of each outcome right, and temperatures within 50 K, better than guessing their median and 75% in order). So did an earlier version, whose cases guided its changes. It ran at its own doses, on flat faces, and is fitted to no case, but wasn't built blind to any. Growth counted, self-limited or not, at any temperature that the paper tried, unless one foreign solid stayed favoured. The figures are rev-vdW-DF2's. Its new cases are too few for a pass. Of 6 processes that grew the metal, it grew it in 3, but all of those are just old cases with one more dose. In 6 that grew an oxide or a nitride, it grew no metal, but nothing else either. For 7 precursors, its temperatures of decomposition were a mean 219 K from the published ones (42% of the absolute temperature; +162 K with its sign), or 120 K (23%; +40 K) if their carbon can become graphite, against 85 K for guessing their median. Many of the published ones are only upper bounds, and one is disputed. On the old cases, which are no test of the changes, it grew the metal in 19 of the 24 that did (RPBE in 4, and rev-vdW-DF2 in 2 if every adsorbate crowds every other), and wrongly in 3 of the 11 that didn't. It was off by 78 K (16%; +58 K) in 18 lowest reported temperatures of growth, against 47 K for guessing, and by 267 K (50%; +255 K) in 8 of decomposition, or 126 K (24%; +37 K) with graphite, against 86 K. Temperatures outside 50 to 650 °C count as those ends, and without graphite 9 of the 15 precursors didn't decompose below 650 °C. Most of the processes that grew the metal burn the ligands of Ru, Rh or Ir, and none confirms the model's growth from a chloride, or of a silicide or an aluminide. The model also missed our pass mark on published processes for Co, Cu, Ni, Pt, W and four nitrides, with no silicide or aluminide among them. They were listed beforehand, but the model was then changed after runs on closely related cycles, and a few weren't calculated. In rev-vdW-DF2 it grew the metal in 13 of 15 that did (7 if every adsorbate crowds every other, and 4 in RPBE), though two of those were only a Cu precursor's own decomposition. The count stayed at 13 until more of nitrogen's steps were added, which made it 14, but that came after these results had been seen, so the gain is no test. It grew the metal in just 2 of 12 more that had been set aside as poorer tests. It grew a conducting nitride in 2 of 10 that did, and only from 450 °C. Of 28 that gave an oxide, another nitride or nothing, it wrongly grew the conductor in 11 (4 with that crowding), and nothing in 14. With O₂ or O₃ as the only co-reactant, all 12 processes of Co, Cu, Ni and W really gave oxides, but it gave the metal in 7. It was off by a mean 122 K (23% of the absolute temperature; +89 K with its sign) in 11 lowest reported temperatures of growth, most of all on the nitrides, against 79 K for guessing their median. In 11 temperatures of decomposition, many only bounds and none on Cu or Ni, it was off by 264 K (51%; +264 K), or 135 K (26%; +84 K) with graphite, against 66 K. Those figures count as 650 °C the 2 that didn't grow below that, and the 7 that didn't decompose (1 with graphite)."], "members": [{"member": "Ti(C6H6)2", "note": "No temperature can be given in rev-vdW-DF2, r²SCAN+rVV10, optB88-vdW and RPBE. The precursor's carbon has no sink in the model's main runs, so any that stays shuts the face, and limits the growth by assumption. A lack of deposition by the precursor alone, or a window's upper end, is therefore no sign that it's stable. Only bare C atoms and chains become graphite, so any other fragments can jam the face, and delay that by over 100 K. Near or below the simulated amounts of C*, DFT's layers rebuild the face or react, so their saturation is unsure, and a real face may go on reacting."}, {"member": "Ti(CH3)2Cp2", "note": "No temperature can be given in rev-vdW-DF2, r²SCAN+rVV10, optB88-vdW and RPBE. The precursor's carbon has no sink in the model's main runs, so any that stays shuts the face, and limits the growth by assumption. A lack of deposition by the precursor alone, or a window's upper end, is therefore no sign that it's stable. In the other limit, if its carbon can also become graphite with no barrier, which may be too easy, the precursor alone first goes on depositing at 400 °C in rev-vdW-DF2. Only bare C atoms and chains become graphite, so any other fragments can jam the face, and delay that by over 100 K."}, {"member": "Ti(CH3)Cl3", "note": "With shared crowding, 448 K. Any metal from the precursor by itself grows at this compound face's rates, though it would soon cover the face, so such growth may be false. The precursor's carbon has no sink in the model's main runs, so any that stays shuts the face, and limits the growth by assumption. A lack of deposition by the precursor alone, or a window's upper end, is therefore no sign that it's stable. In the other limit, if its carbon can also become graphite with no barrier, which may be too easy, the precursor alone first goes on depositing at 125 °C in rev-vdW-DF2. Only bare C atoms and chains become graphite, so any other fragments can jam the face, and delay that by over 100 K. TiCl3 leaves as fast as its vapour pressure in the model allows at 200 to 225 °C in r²SCAN+rVV10; 225 °C in optB88-vdW. That rate is an upper bound, and the pressure can be several powers of ten off, so any etching, onset or end of growth there is unsure. Near or below the simulated amounts of C*, DFT's layers rebuild the face or react, so their saturation is unsure, and a real face may go on reacting.", "rev-vdW-DF2": 473.0, "r²SCAN+rVV10": 498.0, "RPBE": 423.0}, {"member": "Ti(CH3CH(CH3)O)4", "note": "No temperature can be given in rev-vdW-DF2, r²SCAN+rVV10, optB88-vdW and RPBE. The precursor's carbon has no sink in the model's main runs, so any that stays shuts the face, and limits the growth by assumption. A lack of deposition by the precursor alone, or a window's upper end, is therefore no sign that it's stable. In the other limit, if its carbon can also become graphite with no barrier, which may be too easy, the precursor alone still stops up to 650 °C in rev-vdW-DF2. Other residues, or fragments that don't reach bare C, can still shut the face, so that is no sign of stability either. Near or below the simulated amounts of C* and O*, DFT's layers rebuild the face or react, so their saturation is unsure, and a real face may go on reacting."}, {"member": "Ti(N(CH3)2)2Cl2", "note": "No temperature can be given in RPBE. Any metal from the precursor by itself grows at this compound face's rates, though it would soon cover the face, so such growth may be false. The precursor's carbon has no sink in the model's main runs, so any that stays shuts the face, and limits the growth by assumption. A lack of deposition by the precursor alone, or a window's upper end, is therefore no sign that it's stable. In the other limit, if its carbon can also become graphite with no barrier, which may be too easy, the precursor alone first goes on depositing at 300 °C in rev-vdW-DF2. Only bare C atoms and chains become graphite, so any other fragments can jam the face, and delay that by over 100 K. Near or below the simulated amounts of C* and N*, DFT's layers rebuild the face or react, so their saturation is unsure, and a real face may go on reacting.", "rev-vdW-DF2": 598.0}, {"member": "Ti(N(CH3)2)3Cp", "note": "No temperature can be given in rev-vdW-DF2, r²SCAN+rVV10, optB88-vdW and RPBE. The precursor's carbon has no sink in the model's main runs, so any that stays shuts the face, and limits the growth by assumption. A lack of deposition by the precursor alone, or a window's upper end, is therefore no sign that it's stable. In the other limit, if its carbon can also become graphite with no barrier, which may be too easy, the precursor alone still stops up to 650 °C in rev-vdW-DF2. Other residues, or fragments that don't reach bare C, can still shut the face, so that is no sign of stability either. Near or below the simulated amounts of C* and N*, DFT's layers rebuild the face or react, so their saturation is unsure, and a real face may go on reacting."}, {"member": "Ti(N(CH3)2)4", "note": "No temperature can be given in rev-vdW-DF2, r²SCAN+rVV10, optB88-vdW and RPBE. The precursor's carbon has no sink in the model's main runs, so any that stays shuts the face, and limits the growth by assumption. A lack of deposition by the precursor alone, or a window's upper end, is therefore no sign that it's stable. Only bare C atoms and chains become graphite, so any other fragments can jam the face, and delay that by over 100 K. Near or below the simulated amounts of C* and N*, DFT's layers rebuild the face or react, so their saturation is unsure, and a real face may go on reacting."}, {"member": "TiBr4", "note": "TiBr3 leaves as fast as its vapour pressure in the model allows at 200 °C in r²SCAN+rVV10; 200 to 225 °C in optB88-vdW. That rate is an upper bound, and the pressure can be several powers of ten off, so any etching, onset or end of growth there is unsure."}, {"member": "TiCl4", "note": "TiCl3 leaves as fast as its vapour pressure in the model allows at 175 to 200 °C in rev-vdW-DF2; 200 °C in r²SCAN+rVV10; 225 °C in optB88-vdW. That rate is an upper bound, and the pressure can be several powers of ten off, so any etching, onset or end of growth there is unsure."}, {"member": "TiCpCl3", "note": "No temperature can be given in rev-vdW-DF2, r²SCAN+rVV10, optB88-vdW and RPBE. The precursor's carbon has no sink in the model's main runs, so any that stays shuts the face, and limits the growth by assumption. A lack of deposition by the precursor alone, or a window's upper end, is therefore no sign that it's stable. In the other limit, if its carbon can also become graphite with no barrier, which may be too easy, the precursor alone first goes on depositing at 350 °C in rev-vdW-DF2. Only bare C atoms and chains become graphite, so any other fragments can jam the face, and delay that by over 100 K."}, {"member": "TiF4", "note": "That rate is an upper bound, and the pressure can be several powers of ten off, so any etching, onset or end of growth there is unsure."}, {"member": "TiI4", "note": "TiI3 (which is assumed to be as volatile as TiBr3) leaves as fast as its vapour pressure in the model allows at 200 °C in r²SCAN+rVV10; 200 to 225 °C in optB88-vdW. That rate is an upper bound, and the pressure can be several powers of ten off, so any etching, onset or end of growth there is unsure."}]}, {"quantity": "the lowest temperature at which one dose of the precursor by itself leaves a C atom a nm² in broken ligands, in K", "methods_and_checks": ["Our own mean-field simulations of thermal ALD on one face of the film, every 25 °C from 50 to 650 °C, with rate constants from plane-wave DFT: rev-vdW-DF2's structures and vibrations, and each functional's single points. Doses are 10 Pa of the precursor for 2 s and 100 Pa of each co-reactant for 10 s. optB88-vdW is close kin to rev-vdW-DF2, and RPBE has no dispersion, which can give a molecule a false barrier to landing. The model has only the film's own surface and buries free carbon only where a quantity says so, so it can miss the decomposition that ends a real window. It assumes that by-products never return, so that an uphill cycle can run, that a dose of Si or B limits itself, and that just one layer of a compound film can react in a cycle, and mixes freely. It also assumes that H and a co-reactant's own species don't crowd the precursor's, though in DFT's layers they do. Many windows rest on that, so a note gives rev-vdW-DF2's value with shared crowding where it differs. Each cycle has its own list of steps, whose choice can change a carbon-bearing precursor's growth hundreds of times, and decide whether there is any. A full layer can jam, since a step's products need their whole size in it, which can give a false lack of growth. Growth can be very sensitive to those sizes: making one residue 7% smaller cut one cycle's a hundredfold, and giving fragments that differ only in H their own sizes, in place of one, moved some onsets by over 200 K, in several functionals alike. Growth counts as the film's where it's near its composition, the precursor doesn't go on depositing with its residues, and no one foreign solid stays favoured, with over one atom a nm² of its foreign elements on the face, through all the doses (in unlimited growth, the precursor's) of the last cycle, or of most of the last ones where they swing. One usually is after some dose, so a real film may be impure. Growth doesn't count as self-limited where a longer dose of the precursor, or of a co-reactant with Al or Zn, was found to raise the deposit steeply, to several layers. All four functionals put every checked deposition from a halide, a carbonyl or RuO4 too far uphill, by about half of its enthalpy's mean size, so a lack of growth, or etching, may be false even where they agree. This model missed our pass mark against published processes (70% of each outcome right, and temperatures within 50 K, better than guessing their median and 75% in order). So did an earlier version, whose cases guided its changes. It ran at its own doses, on flat faces, and is fitted to no case, but wasn't built blind to any. Growth counted, self-limited or not, at any temperature that the paper tried, unless one foreign solid stayed favoured. The figures are rev-vdW-DF2's. Its new cases are too few for a pass. Of 6 processes that grew the metal, it grew it in 3, but all of those are just old cases with one more dose. In 6 that grew an oxide or a nitride, it grew no metal, but nothing else either. For 7 precursors, its temperatures of decomposition were a mean 219 K from the published ones (42% of the absolute temperature; +162 K with its sign), or 120 K (23%; +40 K) if their carbon can become graphite, against 85 K for guessing their median. Many of the published ones are only upper bounds, and one is disputed. On the old cases, which are no test of the changes, it grew the metal in 19 of the 24 that did (RPBE in 4, and rev-vdW-DF2 in 2 if every adsorbate crowds every other), and wrongly in 3 of the 11 that didn't. It was off by 78 K (16%; +58 K) in 18 lowest reported temperatures of growth, against 47 K for guessing, and by 267 K (50%; +255 K) in 8 of decomposition, or 126 K (24%; +37 K) with graphite, against 86 K. Temperatures outside 50 to 650 °C count as those ends, and without graphite 9 of the 15 precursors didn't decompose below 650 °C. Most of the processes that grew the metal burn the ligands of Ru, Rh or Ir, and none confirms the model's growth from a chloride, or of a silicide or an aluminide. The model also missed our pass mark on published processes for Co, Cu, Ni, Pt, W and four nitrides, with no silicide or aluminide among them. They were listed beforehand, but the model was then changed after runs on closely related cycles, and a few weren't calculated. In rev-vdW-DF2 it grew the metal in 13 of 15 that did (7 if every adsorbate crowds every other, and 4 in RPBE), though two of those were only a Cu precursor's own decomposition. The count stayed at 13 until more of nitrogen's steps were added, which made it 14, but that came after these results had been seen, so the gain is no test. It grew the metal in just 2 of 12 more that had been set aside as poorer tests. It grew a conducting nitride in 2 of 10 that did, and only from 450 °C. Of 28 that gave an oxide, another nitride or nothing, it wrongly grew the conductor in 11 (4 with that crowding), and nothing in 14. With O₂ or O₃ as the only co-reactant, all 12 processes of Co, Cu, Ni and W really gave oxides, but it gave the metal in 7. It was off by a mean 122 K (23% of the absolute temperature; +89 K with its sign) in 11 lowest reported temperatures of growth, most of all on the nitrides, against 79 K for guessing their median. In 11 temperatures of decomposition, many only bounds and none on Cu or Ni, it was off by 264 K (51%; +264 K), or 135 K (26%; +84 K) with graphite, against 66 K. Those figures count as 650 °C the 2 that didn't grow below that, and the 7 that didn't decompose (1 with graphite)."], "members": [{"member": "Ti(C6H6)2", "note": "Perhaps lower in rev-vdW-DF2, r²SCAN+rVV10 and optB88-vdW. The precursor's carbon has no sink in the model's main runs, so any that stays shuts the face, and limits the growth by assumption. A lack of deposition by the precursor alone, or a window's upper end, is therefore no sign that it's stable. Only bare C atoms and chains become graphite, so any other fragments can jam the face, and delay that by over 100 K. Near or below the simulated amounts of C*, DFT's layers rebuild the face or react, so their saturation is unsure, and a real face may go on reacting.", "rev-vdW-DF2": 323.0, "r²SCAN+rVV10": 323.0, "optB88-vdW": 323.0}, {"member": "Ti(CH3)2Cp2", "note": "Perhaps lower in rev-vdW-DF2 and r²SCAN+rVV10. The precursor's carbon has no sink in the model's main runs, so any that stays shuts the face, and limits the growth by assumption. A lack of deposition by the precursor alone, or a window's upper end, is therefore no sign that it's stable. In the other limit, if its carbon can also become graphite with no barrier, which may be too easy, the precursor alone first goes on depositing at 400 °C in rev-vdW-DF2. Only bare C atoms and chains become graphite, so any other fragments can jam the face, and delay that by over 100 K.", "rev-vdW-DF2": 323.0, "r²SCAN+rVV10": 323.0, "optB88-vdW": 348.0}, {"member": "Ti(CH3)Cl3", "note": "Any metal from the precursor by itself grows at this compound face's rates, though it would soon cover the face, so such growth may be false. The precursor's carbon has no sink in the model's main runs, so any that stays shuts the face, and limits the growth by assumption. A lack of deposition by the precursor alone, or a window's upper end, is therefore no sign that it's stable. In the other limit, if its carbon can also become graphite with no barrier, which may be too easy, the precursor alone first goes on depositing at 125 °C in rev-vdW-DF2. Only bare C atoms and chains become graphite, so any other fragments can jam the face, and delay that by over 100 K. TiCl3 leaves as fast as its vapour pressure in the model allows at 200 to 225 °C in r²SCAN+rVV10; 225 °C in optB88-vdW. That rate is an upper bound, and the pressure can be several powers of ten off, so any etching, onset or end of growth there is unsure. Near or below the simulated amounts of C*, DFT's layers rebuild the face or react, so their saturation is unsure, and a real face may go on reacting.", "rev-vdW-DF2": 398.0, "r²SCAN+rVV10": 398.0, "optB88-vdW": 423.0}, {"member": "Ti(CH3CH(CH3)O)4", "note": "Perhaps lower in rev-vdW-DF2 and optB88-vdW. The precursor's carbon has no sink in the model's main runs, so any that stays shuts the face, and limits the growth by assumption. A lack of deposition by the precursor alone, or a window's upper end, is therefore no sign that it's stable. In the other limit, if its carbon can also become graphite with no barrier, which may be too easy, the precursor alone still stops up to 650 °C in rev-vdW-DF2. Other residues, or fragments that don't reach bare C, can still shut the face, so that is no sign of stability either. Near or below the simulated amounts of C* and O*, DFT's layers rebuild the face or react, so their saturation is unsure, and a real face may go on reacting.", "rev-vdW-DF2": 323.0, "r²SCAN+rVV10": 348.0, "optB88-vdW": 323.0}, {"member": "Ti(N(CH3)2)2Cl2", "note": "Perhaps lower in rev-vdW-DF2, r²SCAN+rVV10 and optB88-vdW. With shared crowding, 398 K. Any metal from the precursor by itself grows at this compound face's rates, though it would soon cover the face, so such growth may be false. The precursor's carbon has no sink in the model's main runs, so any that stays shuts the face, and limits the growth by assumption. A lack of deposition by the precursor alone, or a window's upper end, is therefore no sign that it's stable. In the other limit, if its carbon can also become graphite with no barrier, which may be too easy, the precursor alone first goes on depositing at 300 °C in rev-vdW-DF2. Only bare C atoms and chains become graphite, so any other fragments can jam the face, and delay that by over 100 K. Near or below the simulated amounts of C* and N*, DFT's layers rebuild the face or react, so their saturation is unsure, and a real face may go on reacting.", "rev-vdW-DF2": 323.0, "r²SCAN+rVV10": 323.0, "optB88-vdW": 323.0}, {"member": "Ti(N(CH3)2)3Cp", "note": "The precursor's carbon has no sink in the model's main runs, so any that stays shuts the face, and limits the growth by assumption. A lack of deposition by the precursor alone, or a window's upper end, is therefore no sign that it's stable. In the other limit, if its carbon can also become graphite with no barrier, which may be too easy, the precursor alone still stops up to 650 °C in rev-vdW-DF2. Other residues, or fragments that don't reach bare C, can still shut the face, so that is no sign of stability either. Near or below the simulated amounts of C* and N*, DFT's layers rebuild the face or react, so their saturation is unsure, and a real face may go on reacting.", "rev-vdW-DF2": 398.0, "r²SCAN+rVV10": 423.0, "optB88-vdW": 423.0}, {"member": "Ti(N(CH3)2)4", "note": "The precursor's carbon has no sink in the model's main runs, so any that stays shuts the face, and limits the growth by assumption. A lack of deposition by the precursor alone, or a window's upper end, is therefore no sign that it's stable. Only bare C atoms and chains become graphite, so any other fragments can jam the face, and delay that by over 100 K. Near or below the simulated amounts of C* and N*, DFT's layers rebuild the face or react, so their saturation is unsure, and a real face may go on reacting.", "rev-vdW-DF2": 373.0, "r²SCAN+rVV10": 398.0, "optB88-vdW": 373.0}, {"member": "TiCpCl3", "note": "The precursor's carbon has no sink in the model's main runs, so any that stays shuts the face, and limits the growth by assumption. A lack of deposition by the precursor alone, or a window's upper end, is therefore no sign that it's stable. In the other limit, if its carbon can also become graphite with no barrier, which may be too easy, the precursor alone first goes on depositing at 350 °C in rev-vdW-DF2. Only bare C atoms and chains become graphite, so any other fragments can jam the face, and delay that by over 100 K.", "rev-vdW-DF2": 498.0, "r²SCAN+rVV10": 573.0, "optB88-vdW": 548.0}], "agreement": {"margin": 25.0, "all methods": {"on_each_member's_sign": {"agree": 8, "disagree": 0}, "on_each_pair's_order": {"agree": 18, "disagree": 0, "too_close_to_tell": 10}}, "r²SCAN+rVV10 against rev-vdW-DF2": {"on_each_member's_sign": {"agree": 8, "disagree": 0}, "on_each_pair's_order": {"agree": 19, "disagree": 0, "too_close_to_tell": 9}, "mean_difference": 18.8, "mean_absolute_difference_as_percent_of_the_mean_size": 5.1, "mean_absolute_difference_in_changes_between_members_as_percent_of_their_mean_size": 40.0}, "optB88-vdW against rev-vdW-DF2": {"on_each_member's_sign": {"agree": 8, "disagree": 0}, "on_each_pair's_order": {"agree": 18, "disagree": 0, "too_close_to_tell": 10}, "mean_difference": 15.6, "mean_absolute_difference_as_percent_of_the_mean_size": 4.2, "mean_absolute_difference_in_changes_between_members_as_percent_of_their_mean_size": 30.7}}}, {"quantity": "the lowest temperature at which the precursor by itself goes on depositing if its carbon can also become graphite with no barrier, in K", "methods_and_checks": ["Our own mean-field simulations of thermal ALD on one face of the film, every 25 °C from 50 to 650 °C, with rate constants from plane-wave DFT: rev-vdW-DF2's structures and vibrations, and each functional's single points. Doses are 10 Pa of the precursor for 2 s and 100 Pa of each co-reactant for 10 s. optB88-vdW is close kin to rev-vdW-DF2, and RPBE has no dispersion, which can give a molecule a false barrier to landing. The model has only the film's own surface and buries free carbon only where a quantity says so, so it can miss the decomposition that ends a real window. It assumes that by-products never return, so that an uphill cycle can run, that a dose of Si or B limits itself, and that just one layer of a compound film can react in a cycle, and mixes freely. It also assumes that H and a co-reactant's own species don't crowd the precursor's, though in DFT's layers they do. Many windows rest on that, so a note gives rev-vdW-DF2's value with shared crowding where it differs. Each cycle has its own list of steps, whose choice can change a carbon-bearing precursor's growth hundreds of times, and decide whether there is any. A full layer can jam, since a step's products need their whole size in it, which can give a false lack of growth. Growth can be very sensitive to those sizes: making one residue 7% smaller cut one cycle's a hundredfold, and giving fragments that differ only in H their own sizes, in place of one, moved some onsets by over 200 K, in several functionals alike. Growth counts as the film's where it's near its composition, the precursor doesn't go on depositing with its residues, and no one foreign solid stays favoured, with over one atom a nm² of its foreign elements on the face, through all the doses (in unlimited growth, the precursor's) of the last cycle, or of most of the last ones where they swing. One usually is after some dose, so a real film may be impure. Growth doesn't count as self-limited where a longer dose of the precursor, or of a co-reactant with Al or Zn, was found to raise the deposit steeply, to several layers. All four functionals put every checked deposition from a halide, a carbonyl or RuO4 too far uphill, by about half of its enthalpy's mean size, so a lack of growth, or etching, may be false even where they agree. This model missed our pass mark against published processes (70% of each outcome right, and temperatures within 50 K, better than guessing their median and 75% in order). So did an earlier version, whose cases guided its changes. It ran at its own doses, on flat faces, and is fitted to no case, but wasn't built blind to any. Growth counted, self-limited or not, at any temperature that the paper tried, unless one foreign solid stayed favoured. The figures are rev-vdW-DF2's. Its new cases are too few for a pass. Of 6 processes that grew the metal, it grew it in 3, but all of those are just old cases with one more dose. In 6 that grew an oxide or a nitride, it grew no metal, but nothing else either. For 7 precursors, its temperatures of decomposition were a mean 219 K from the published ones (42% of the absolute temperature; +162 K with its sign), or 120 K (23%; +40 K) if their carbon can become graphite, against 85 K for guessing their median. Many of the published ones are only upper bounds, and one is disputed. On the old cases, which are no test of the changes, it grew the metal in 19 of the 24 that did (RPBE in 4, and rev-vdW-DF2 in 2 if every adsorbate crowds every other), and wrongly in 3 of the 11 that didn't. It was off by 78 K (16%; +58 K) in 18 lowest reported temperatures of growth, against 47 K for guessing, and by 267 K (50%; +255 K) in 8 of decomposition, or 126 K (24%; +37 K) with graphite, against 86 K. Temperatures outside 50 to 650 °C count as those ends, and without graphite 9 of the 15 precursors didn't decompose below 650 °C. Most of the processes that grew the metal burn the ligands of Ru, Rh or Ir, and none confirms the model's growth from a chloride, or of a silicide or an aluminide. The model also missed our pass mark on published processes for Co, Cu, Ni, Pt, W and four nitrides, with no silicide or aluminide among them. They were listed beforehand, but the model was then changed after runs on closely related cycles, and a few weren't calculated. In rev-vdW-DF2 it grew the metal in 13 of 15 that did (7 if every adsorbate crowds every other, and 4 in RPBE), though two of those were only a Cu precursor's own decomposition. The count stayed at 13 until more of nitrogen's steps were added, which made it 14, but that came after these results had been seen, so the gain is no test. It grew the metal in just 2 of 12 more that had been set aside as poorer tests. It grew a conducting nitride in 2 of 10 that did, and only from 450 °C. Of 28 that gave an oxide, another nitride or nothing, it wrongly grew the conductor in 11 (4 with that crowding), and nothing in 14. With O₂ or O₃ as the only co-reactant, all 12 processes of Co, Cu, Ni and W really gave oxides, but it gave the metal in 7. It was off by a mean 122 K (23% of the absolute temperature; +89 K with its sign) in 11 lowest reported temperatures of growth, most of all on the nitrides, against 79 K for guessing their median. In 11 temperatures of decomposition, many only bounds and none on Cu or Ni, it was off by 264 K (51%; +264 K), or 135 K (26%; +84 K) with graphite, against 66 K. Those figures count as 650 °C the 2 that didn't grow below that, and the 7 that didn't decompose (1 with graphite)."], "members": [{"member": "Ti(C6H6)2", "note": "No temperature can be given in RPBE. The precursor's carbon has no sink in the model's main runs, so any that stays shuts the face, and limits the growth by assumption. A lack of deposition by the precursor alone, or a window's upper end, is therefore no sign that it's stable. Only bare C atoms and chains become graphite, so any other fragments can jam the face, and delay that by over 100 K. Near or below the simulated amounts of C*, DFT's layers rebuild the face or react, so their saturation is unsure, and a real face may go on reacting."}, {"member": "Ti(CH3)2Cp2", "note": "No temperature can be given in RPBE. The precursor's carbon has no sink in the model's main runs, so any that stays shuts the face, and limits the growth by assumption. A lack of deposition by the precursor alone, or a window's upper end, is therefore no sign that it's stable. In the other limit, if its carbon can also become graphite with no barrier, which may be too easy, the precursor alone first goes on depositing at 400 °C in rev-vdW-DF2. Only bare C atoms and chains become graphite, so any other fragments can jam the face, and delay that by over 100 K.", "rev-vdW-DF2": 673.0}, {"member": "Ti(CH3)Cl3", "note": "Any metal from the precursor by itself grows at this compound face's rates, though it would soon cover the face, so such growth may be false. The precursor's carbon has no sink in the model's main runs, so any that stays shuts the face, and limits the growth by assumption. A lack of deposition by the precursor alone, or a window's upper end, is therefore no sign that it's stable. In the other limit, if its carbon can also become graphite with no barrier, which may be too easy, the precursor alone first goes on depositing at 125 °C in rev-vdW-DF2. Only bare C atoms and chains become graphite, so any other fragments can jam the face, and delay that by over 100 K. TiCl3 leaves as fast as its vapour pressure in the model allows at 200 to 225 °C in r²SCAN+rVV10; 225 °C in optB88-vdW. That rate is an upper bound, and the pressure can be several powers of ten off, so any etching, onset or end of growth there is unsure. Near or below the simulated amounts of C*, DFT's layers rebuild the face or react, so their saturation is unsure, and a real face may go on reacting.", "rev-vdW-DF2": 398.0, "optB88-vdW": 398.0, "RPBE": 423.0}, {"member": "Ti(CH3CH(CH3)O)4", "note": "No temperature can be given in rev-vdW-DF2, r²SCAN+rVV10, optB88-vdW and RPBE. The precursor's carbon has no sink in the model's main runs, so any that stays shuts the face, and limits the growth by assumption. A lack of deposition by the precursor alone, or a window's upper end, is therefore no sign that it's stable. In the other limit, if its carbon can also become graphite with no barrier, which may be too easy, the precursor alone still stops up to 650 °C in rev-vdW-DF2. Other residues, or fragments that don't reach bare C, can still shut the face, so that is no sign of stability either. Near or below the simulated amounts of C* and O*, DFT's layers rebuild the face or react, so their saturation is unsure, and a real face may go on reacting."}, {"member": "Ti(N(CH3)2)2Cl2", "note": "No temperature can be given in RPBE. Any metal from the precursor by itself grows at this compound face's rates, though it would soon cover the face, so such growth may be false. The precursor's carbon has no sink in the model's main runs, so any that stays shuts the face, and limits the growth by assumption. A lack of deposition by the precursor alone, or a window's upper end, is therefore no sign that it's stable. In the other limit, if its carbon can also become graphite with no barrier, which may be too easy, the precursor alone first goes on depositing at 300 °C in rev-vdW-DF2. Only bare C atoms and chains become graphite, so any other fragments can jam the face, and delay that by over 100 K. Near or below the simulated amounts of C* and N*, DFT's layers rebuild the face or react, so their saturation is unsure, and a real face may go on reacting.", "rev-vdW-DF2": 573.0, "optB88-vdW": 573.0}, {"member": "Ti(N(CH3)2)3Cp", "note": "No temperature can be given in rev-vdW-DF2, r²SCAN+rVV10, optB88-vdW and RPBE. The precursor's carbon has no sink in the model's main runs, so any that stays shuts the face, and limits the growth by assumption. A lack of deposition by the precursor alone, or a window's upper end, is therefore no sign that it's stable. In the other limit, if its carbon can also become graphite with no barrier, which may be too easy, the precursor alone still stops up to 650 °C in rev-vdW-DF2. Other residues, or fragments that don't reach bare C, can still shut the face, so that is no sign of stability either. Near or below the simulated amounts of C* and N*, DFT's layers rebuild the face or react, so their saturation is unsure, and a real face may go on reacting."}, {"member": "Ti(N(CH3)2)4", "note": "No temperature can be given in r²SCAN+rVV10 and RPBE. With shared crowding, none. The precursor's carbon has no sink in the model's main runs, so any that stays shuts the face, and limits the growth by assumption. A lack of deposition by the precursor alone, or a window's upper end, is therefore no sign that it's stable. Only bare C atoms and chains become graphite, so any other fragments can jam the face, and delay that by over 100 K. Near or below the simulated amounts of C* and N*, DFT's layers rebuild the face or react, so their saturation is unsure, and a real face may go on reacting."}, {"member": "TiCpCl3", "note": "No temperature can be given in RPBE. The precursor's carbon has no sink in the model's main runs, so any that stays shuts the face, and limits the growth by assumption. A lack of deposition by the precursor alone, or a window's upper end, is therefore no sign that it's stable. In the other limit, if its carbon can also become graphite with no barrier, which may be too easy, the precursor alone first goes on depositing at 350 °C in rev-vdW-DF2. Only bare C atoms and chains become graphite, so any other fragments can jam the face, and delay that by over 100 K."}]}, {"quantity": "the width of the film's window of self-limited growth up to 400 °C, in K (25 for each temperature in it)", "methods_and_checks": ["Our own mean-field simulations of thermal ALD on one face of the film, every 25 °C from 50 to 650 °C, with rate constants from plane-wave DFT: rev-vdW-DF2's structures and vibrations, and each functional's single points. Doses are 10 Pa of the precursor for 2 s and 100 Pa of each co-reactant for 10 s. optB88-vdW is close kin to rev-vdW-DF2, and RPBE has no dispersion, which can give a molecule a false barrier to landing. The model has only the film's own surface and buries free carbon only where a quantity says so, so it can miss the decomposition that ends a real window. It assumes that by-products never return, so that an uphill cycle can run, that a dose of Si or B limits itself, and that just one layer of a compound film can react in a cycle, and mixes freely. It also assumes that H and a co-reactant's own species don't crowd the precursor's, though in DFT's layers they do. Many windows rest on that, so a note gives rev-vdW-DF2's value with shared crowding where it differs. Each cycle has its own list of steps, whose choice can change a carbon-bearing precursor's growth hundreds of times, and decide whether there is any. A full layer can jam, since a step's products need their whole size in it, which can give a false lack of growth. Growth can be very sensitive to those sizes: making one residue 7% smaller cut one cycle's a hundredfold, and giving fragments that differ only in H their own sizes, in place of one, moved some onsets by over 200 K, in several functionals alike. Growth counts as the film's where it's near its composition, the precursor doesn't go on depositing with its residues, and no one foreign solid stays favoured, with over one atom a nm² of its foreign elements on the face, through all the doses (in unlimited growth, the precursor's) of the last cycle, or of most of the last ones where they swing. One usually is after some dose, so a real film may be impure. Growth doesn't count as self-limited where a longer dose of the precursor, or of a co-reactant with Al or Zn, was found to raise the deposit steeply, to several layers. All four functionals put every checked deposition from a halide, a carbonyl or RuO4 too far uphill, by about half of its enthalpy's mean size, so a lack of growth, or etching, may be false even where they agree. This model missed our pass mark against published processes (70% of each outcome right, and temperatures within 50 K, better than guessing their median and 75% in order). So did an earlier version, whose cases guided its changes. It ran at its own doses, on flat faces, and is fitted to no case, but wasn't built blind to any. Growth counted, self-limited or not, at any temperature that the paper tried, unless one foreign solid stayed favoured. The figures are rev-vdW-DF2's. Its new cases are too few for a pass. Of 6 processes that grew the metal, it grew it in 3, but all of those are just old cases with one more dose. In 6 that grew an oxide or a nitride, it grew no metal, but nothing else either. For 7 precursors, its temperatures of decomposition were a mean 219 K from the published ones (42% of the absolute temperature; +162 K with its sign), or 120 K (23%; +40 K) if their carbon can become graphite, against 85 K for guessing their median. Many of the published ones are only upper bounds, and one is disputed. On the old cases, which are no test of the changes, it grew the metal in 19 of the 24 that did (RPBE in 4, and rev-vdW-DF2 in 2 if every adsorbate crowds every other), and wrongly in 3 of the 11 that didn't. It was off by 78 K (16%; +58 K) in 18 lowest reported temperatures of growth, against 47 K for guessing, and by 267 K (50%; +255 K) in 8 of decomposition, or 126 K (24%; +37 K) with graphite, against 86 K. Temperatures outside 50 to 650 °C count as those ends, and without graphite 9 of the 15 precursors didn't decompose below 650 °C. Most of the processes that grew the metal burn the ligands of Ru, Rh or Ir, and none confirms the model's growth from a chloride, or of a silicide or an aluminide. The model also missed our pass mark on published processes for Co, Cu, Ni, Pt, W and four nitrides, with no silicide or aluminide among them. They were listed beforehand, but the model was then changed after runs on closely related cycles, and a few weren't calculated. In rev-vdW-DF2 it grew the metal in 13 of 15 that did (7 if every adsorbate crowds every other, and 4 in RPBE), though two of those were only a Cu precursor's own decomposition. The count stayed at 13 until more of nitrogen's steps were added, which made it 14, but that came after these results had been seen, so the gain is no test. It grew the metal in just 2 of 12 more that had been set aside as poorer tests. It grew a conducting nitride in 2 of 10 that did, and only from 450 °C. Of 28 that gave an oxide, another nitride or nothing, it wrongly grew the conductor in 11 (4 with that crowding), and nothing in 14. With O₂ or O₃ as the only co-reactant, all 12 processes of Co, Cu, Ni and W really gave oxides, but it gave the metal in 7. It was off by a mean 122 K (23% of the absolute temperature; +89 K with its sign) in 11 lowest reported temperatures of growth, most of all on the nitrides, against 79 K for guessing their median. In 11 temperatures of decomposition, many only bounds and none on Cu or Ni, it was off by 264 K (51%; +264 K), or 135 K (26%; +84 K) with graphite, against 66 K. Those figures count as 650 °C the 2 that didn't grow below that, and the 7 that didn't decompose (1 with graphite)."], "members": [{"member": "Ti(C6H6)2", "note": "The precursor's carbon has no sink in the model's main runs, so any that stays shuts the face, and limits the growth by assumption. A lack of deposition by the precursor alone, or a window's upper end, is therefore no sign that it's stable. Only bare C atoms and chains become graphite, so any other fragments can jam the face, and delay that by over 100 K. Near or below the simulated amounts of C* and N*, DFT's layers rebuild the face or react, so their saturation is unsure, and a real face may go on reacting.", "rev-vdW-DF2": 0.0, "r²SCAN+rVV10": 0.0, "optB88-vdW": 0.0, "RPBE": 0.0}, {"member": "Ti(CH3)2Cp2", "note": "The precursor's carbon has no sink in the model's main runs, so any that stays shuts the face, and limits the growth by assumption. A lack of deposition by the precursor alone, or a window's upper end, is therefore no sign that it's stable. In the other limit, if its carbon can also become graphite with no barrier, which may be too easy, the precursor alone first goes on depositing at 400 °C in rev-vdW-DF2. Only bare C atoms and chains become graphite, so any other fragments can jam the face, and delay that by over 100 K. Near or below the simulated amounts of N*, DFT's layers rebuild the face or react, so their saturation is unsure, and a real face may go on reacting.", "rev-vdW-DF2": 0.0, "r²SCAN+rVV10": 0.0, "optB88-vdW": 0.0, "RPBE": 0.0}, {"member": "Ti(CH3)Cl3", "note": "Any metal from the precursor by itself grows at this compound face's rates, though it would soon cover the face, so such growth may be false. The precursor's carbon has no sink in the model's main runs, so any that stays shuts the face, and limits the growth by assumption. A lack of deposition by the precursor alone, or a window's upper end, is therefore no sign that it's stable. In the other limit, if its carbon can also become graphite with no barrier, which may be too easy, the precursor alone first goes on depositing at 125 °C in rev-vdW-DF2. Only bare C atoms and chains become graphite, so any other fragments can jam the face, and delay that by over 100 K. TiCl3 leaves as fast as its vapour pressure in the model allows at 200 to 225 °C in r²SCAN+rVV10; 225 °C in optB88-vdW. That rate is an upper bound, and the pressure can be several powers of ten off, so any etching, onset or end of growth there is unsure. At 300 °C in optB88-vdW the cycles don't settle, but swing, and their mean is given. Such swings need the model's uniform layer, and may not be real. Near or below the simulated amounts of C* and N*, DFT's layers rebuild the face or react, so their saturation is unsure, and a real face may go on reacting.", "rev-vdW-DF2": 0.0, "r²SCAN+rVV10": 0.0, "optB88-vdW": 0.0, "RPBE": 0.0}, {"member": "Ti(CH3CH(CH3)O)4", "note": "The precursor's carbon has no sink in the model's main runs, so any that stays shuts the face, and limits the growth by assumption. A lack of deposition by the precursor alone, or a window's upper end, is therefore no sign that it's stable. In the other limit, if its carbon can also become graphite with no barrier, which may be too easy, the precursor alone still stops up to 650 °C in rev-vdW-DF2. Other residues, or fragments that don't reach bare C, can still shut the face, so that is no sign of stability either. Near or below the simulated amounts of C*, N* and O*, DFT's layers rebuild the face or react, so their saturation is unsure, and a real face may go on reacting.", "rev-vdW-DF2": 0.0, "r²SCAN+rVV10": 0.0, "optB88-vdW": 0.0, "RPBE": 0.0}, {"member": "Ti(N(CH3)2)2Cl2", "note": "Any metal from the precursor by itself grows at this compound face's rates, though it would soon cover the face, so such growth may be false. The precursor's carbon has no sink in the model's main runs, so any that stays shuts the face, and limits the growth by assumption. A lack of deposition by the precursor alone, or a window's upper end, is therefore no sign that it's stable. In the other limit, if its carbon can also become graphite with no barrier, which may be too easy, the precursor alone first goes on depositing at 300 °C in rev-vdW-DF2. Only bare C atoms and chains become graphite, so any other fragments can jam the face, and delay that by over 100 K. Growth counts as self-limited at 425 to 475 °C in rev-vdW-DF2, but may not be saturated, since at up to 100 K less the deposit rises steeply with a longer dose. Near or below the simulated amounts of C* and N*, DFT's layers rebuild the face or react, so their saturation is unsure, and a real face may go on reacting.", "rev-vdW-DF2": 0.0, "r²SCAN+rVV10": 0.0, "optB88-vdW": 0.0, "RPBE": 0.0}, {"member": "Ti(N(CH3)2)3Cp", "note": "The precursor's carbon has no sink in the model's main runs, so any that stays shuts the face, and limits the growth by assumption. A lack of deposition by the precursor alone, or a window's upper end, is therefore no sign that it's stable. In the other limit, if its carbon can also become graphite with no barrier, which may be too easy, the precursor alone still stops up to 650 °C in rev-vdW-DF2. Other residues, or fragments that don't reach bare C, can still shut the face, so that is no sign of stability either. Near or below the simulated amounts of C* and N*, DFT's layers rebuild the face or react, so their saturation is unsure, and a real face may go on reacting.", "rev-vdW-DF2": 0.0, "r²SCAN+rVV10": 0.0, "optB88-vdW": 0.0, "RPBE": 0.0}, {"member": "Ti(N(CH3)2)4", "note": "The precursor's carbon has no sink in the model's main runs, so any that stays shuts the face, and limits the growth by assumption. A lack of deposition by the precursor alone, or a window's upper end, is therefore no sign that it's stable. Only bare C atoms and chains become graphite, so any other fragments can jam the face, and delay that by over 100 K. Near or below the simulated amounts of C* and N*, DFT's layers rebuild the face or react, so their saturation is unsure, and a real face may go on reacting.", "rev-vdW-DF2": 0.0, "r²SCAN+rVV10": 0.0, "optB88-vdW": 0.0, "RPBE": 0.0}, {"member": "TiBr4", "note": "TiBr3 leaves as fast as its vapour pressure in the model allows at 200 to 250 °C in r²SCAN+rVV10; 200 to 250 °C in optB88-vdW. That rate is an upper bound, and the pressure can be several powers of ten off, so any etching, onset or end of growth there is unsure. Near or below the simulated amounts of C* and N*, DFT's layers rebuild the face or react, so their saturation is unsure, and a real face may go on reacting.", "rev-vdW-DF2": 0.0, "r²SCAN+rVV10": 0.0, "optB88-vdW": 0.0, "RPBE": 0.0}, {"member": "TiCl4", "note": "TiCl3 leaves as fast as its vapour pressure in the model allows at 175 to 200 °C in rev-vdW-DF2; 200 to 250 °C in r²SCAN+rVV10; 225 to 275 °C in optB88-vdW. That rate is an upper bound, and the pressure can be several powers of ten off, so any etching, onset or end of growth there is unsure. In rev-vdW-DF2 at 350 to 400 °C a dose converts or removes nearly all of the main solid in the one layer within reach, so with a deeper reach it might go on. Near or below the simulated amounts of C* and N*, DFT's layers rebuild the face or react, so their saturation is unsure, and a real face may go on reacting.", "rev-vdW-DF2": 0.0, "r²SCAN+rVV10": 0.0, "optB88-vdW": 0.0, "RPBE": 0.0}, {"member": "TiCpCl3", "note": "The precursor's carbon has no sink in the model's main runs, so any that stays shuts the face, and limits the growth by assumption. A lack of deposition by the precursor alone, or a window's upper end, is therefore no sign that it's stable. In the other limit, if its carbon can also become graphite with no barrier, which may be too easy, the precursor alone first goes on depositing at 350 °C in rev-vdW-DF2. Only bare C atoms and chains become graphite, so any other fragments can jam the face, and delay that by over 100 K.", "rev-vdW-DF2": 0.0, "r²SCAN+rVV10": 0.0, "optB88-vdW": 0.0, "RPBE": 0.0}, {"member": "TiF4", "note": "That rate is an upper bound, and the pressure can be several powers of ten off, so any etching, onset or end of growth there is unsure. In rev-vdW-DF2 at 400 °C a dose converts or removes nearly all of the main solid in the one layer within reach, so with a deeper reach it might go on. Near or below the simulated amounts of C* and N*, DFT's layers rebuild the face or react, so their saturation is unsure, and a real face may go on reacting.", "rev-vdW-DF2": 0.0, "r²SCAN+rVV10": 0.0, "optB88-vdW": 0.0, "RPBE": 0.0}, {"member": "TiI4", "note": "TiI3 (which is assumed to be as volatile as TiBr3) leaves as fast as its vapour pressure in the model allows at 200 to 250 °C in r²SCAN+rVV10; 200 to 225 °C in optB88-vdW. That rate is an upper bound, and the pressure can be several powers of ten off, so any etching, onset or end of growth there is unsure. Near or below the simulated amounts of C* and N*, DFT's layers rebuild the face or react, so their saturation is unsure, and a real face may go on reacting.", "rev-vdW-DF2": 0.0, "r²SCAN+rVV10": 0.0, "optB88-vdW": 0.0, "RPBE": 0.0}], "agreement": {"margin": 25.0, "all methods but RPBE": {"on_each_member's_sign": {"agree": 0, "disagree": 0, "too_close_to_tell": 12}, "on_each_pair's_order": {"agree": 0, "disagree": 0, "too_close_to_tell": 66}}, "all methods": {"on_each_member's_sign": {"agree": 0, "disagree": 0, "too_close_to_tell": 12}, "on_each_pair's_order": {"agree": 0, "disagree": 0, "too_close_to_tell": 66}}, "r²SCAN+rVV10 against rev-vdW-DF2": {"on_each_member's_sign": {"agree": 0, "disagree": 0, "too_close_to_tell": 12}, "on_each_pair's_order": {"agree": 0, "disagree": 0, "too_close_to_tell": 66}, "mean_difference": 0.0, "mean_absolute_difference_as_percent_of_the_mean_size": null, "mean_absolute_difference_in_changes_between_members_as_percent_of_their_mean_size": null}, "optB88-vdW against rev-vdW-DF2": {"on_each_member's_sign": {"agree": 0, "disagree": 0, "too_close_to_tell": 12}, "on_each_pair's_order": {"agree": 0, "disagree": 0, "too_close_to_tell": 66}, "mean_difference": 0.0, "mean_absolute_difference_as_percent_of_the_mean_size": null, "mean_absolute_difference_in_changes_between_members_as_percent_of_their_mean_size": null}, "RPBE against rev-vdW-DF2": {"on_each_member's_sign": {"agree": 0, "disagree": 0, "too_close_to_tell": 12}, "on_each_pair's_order": {"agree": 0, "disagree": 0, "too_close_to_tell": 66}, "mean_difference": 0.0, "mean_absolute_difference_as_percent_of_the_mean_size": null, "mean_absolute_difference_in_changes_between_members_as_percent_of_their_mean_size": null}}}]}